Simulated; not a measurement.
{"material": "I4₁/a CaMoO₄(001) on Pnma Sr₂Sn(100)", "family": "junctions of semiconductors and insulators", "design": {"substrate": "Sr2Sn", "film": "CaMoO4", "fit": 1}, "method": "One abrupt interface between two stoichiometric slabs in vacuum, at 0 K, with the film strained to the substrate. Indices are on the axes of each space group's standard setting. Each crystal was relaxed beforehand in r²SCAN+rVV10 in VASP. The learned potential PET-MAD ranked its faces and endings, and with D3 chose the arrangement, and but for magnetic metals and some other magnets set the film's thinning and inner displacements and each slab's far face, which DFT holds as they are. r²SCAN+rVV10 in our DFT code (PAW, 480 eV, dipole correction) relaxed up to 6 Å on each side of the interface, and the same atoms of each slab alone, for up to three pairs of endings. The values are those of the pair with the highest work of separation less the cost of its two cuts, which is the potential's less what the bare slabs gain in DFT. Band edges are those of the unstrained bulk crystals in HSE06, plus any spin–orbit shift from r²SCAN in VASP, lined up by the atoms' potentials in each slab's middle, and followed to the interface along any field there.", "check_against_measurements": {"summary": "The valence offsets were compared with published measurements on 103 pairs, whatever face was measured, and the conduction offsets on 40, many of them derived from measured gaps. They were 0.91 and 0.93 eV off (root mean square). Half of the valence offsets were within 0.38 eV, but 19 missed by over 1 eV, and the worst by 3.9 eV. Sorted afterwards, those with a face that is said to be made neutral by a partly filled plane, or with a warning of a field, did no better than predicting no change, and those with a gap of over 6 eV were about 1.2 eV off. The work and the dipole are unchecked. About a fifth of the library was added after this comparison: most of its magnets, ordered alloys and semimetals, every crystal of over 24 atoms, and those with Pr, Nd or a noble gas.", "properties": {"valence offset": {"bar": "missed, with a mean error in a change of 0.92 eV, against a bar of 0.35 and 1.76 for predicting no change", "least_change_taken_as_resolved": "0.95 eV"}, "conduction offset": {"bar": "missed, with a mean error in a change of 0.70 eV, against a bar of 0.35 and 1.42 for predicting no change", "least_change_taken_as_resolved": "0.95 eV"}}}, "known_limit": "Our DFT code often warns that a k-mesh, which is shifted off Γ, lacks the crystal's symmetry. For 107 bulk crystals with that warning, the HSE06 gaps were within 0.1 eV of VASP's. Its effect on the slabs is untested.", "warnings": ["Nothing tests how far the two crystals would react in time, or whether this interface could be grown. Other faces, endings or oxygen contents can give very different values."], "caution": "Some of these results are doubtful; see the notes after them.", "substrate": {"formula": "Sr2Sn", "space_group": "Pnma", "lattice_lengths_A": [8.388, 5.35, 10.078], "face": "(100)", "cells_in_the_ending": 1, "outer_planes_before_relaxing": "Sr, Sr at 1.1 Å, Sn₂ at 1.9 Å, Sr at 2.7 Å", "on_the_relaxed_bare_face": "each element's outermost atom lies at a depth of 0.0 Å for Sr and 1.3 Å for Sn", "hse06_gap_eV": 0.53, "r2scan_rvv10_gap_without_spin_orbit_coupling_eV": 0.47, "spin_orbit_coupling_included": true, "bare_ionisation_energy_eV": 2.36, "bare_electron_affinity_eV": 1.83}, "film": {"formula": "CaMoO4", "space_group": "I4_1/a", "lattice_lengths_A": [5.209, 5.209, 11.305], "face": "(001)", "cells_in_the_ending": 1, "outer_planes_before_relaxing": "O₂, CaMo at 1.0 Å, O₂ at 1.9 Å, O₂ at 2.8 Å", "on_the_relaxed_bare_face": "each element's outermost atom lies at a depth of 0.0 Å for O, 1.0 Å for Mo and 1.0 Å for Ca", "note": "The lattice lengths are the unstrained crystal's, and the bare levels the strained film's.", "hse06_gap_eV": 4.82, "r2scan_rvv10_gap_without_spin_orbit_coupling_eV": 3.75, "spin_orbit_coupling_included": true, "bare_ionisation_energy_eV": 8.51, "bare_electron_affinity_eV": 3.7}, "fit": "2 cells of CaMoO₄(001) on 1 of Sr₂Sn(100), with [100] along [010], in 53.9 Å² and 120 atoms; the film is strained by +2.7% and −3.3% in the plane and +0.6% along its normal", "values": {"valence_offset_eV": -4.54, "conduction_offset_eV": -0.24, "work_of_separation_J_per_m2": 0.77, "shortest_distance_across_A": 2.47, "interface_dipole_eV": 1.62, "alignment": "staggered (type II), with the lower conduction edge in CaMoO₄ and the higher valence edge in Sr₂Sn"}, "standard_errors": {"valence_offset_eV": 0.2, "conduction_offset_eV": 0.2, "interface_dipole_eV": 0.2}, "definitions": {"valence_offset_eV": "The film's valence edge less the substrate's.", "conduction_offset_eV": "The film's conduction edge less the substrate's.", "work_of_separation_J_per_m2": "The energy to part the interface into two relaxed slabs, with the film still strained.", "shortest_distance_across_A": "The shortest distance between an atom of the substrate and one of the film.", "interface_dipole_eV": "How far joining raises the film's levels against the substrate's, from where a common vacuum level puts them.", "standard_errors": "Rough allowances for tied endings, a field in a slab, charge in r²SCAN's bands or a semimetal's gap on the k-mesh. They aren't statistical, and leave out the method's own error."}, "search": ["the learned potential PET-MAD, with D3's dispersion, relaxed 32 placings, and has a work of separation of 1.05 J/m² for this one", "Sr₂Sn ends, before relaxing and in one cell of its face, in Sr, Sr at 1.1 Å, Sn₂ at 1.9 Å, Sr at 2.7 Å", "CaMoO₄ ends, before relaxing and in one cell of its face, in O₂, CaMo at 1.0 Å, O₂ at 1.9 Å, O₂ at 2.8 Å"], "other_endings": [], "bonding": "shortest distance across 2.47 Å (O–Sr, the film's atom first); contacts within 1.17 times their covalent radii and 0.7 Å of both atoms' shortest: O–Sr 7.4 per nm² at 2.47–2.59 Å", "structure": {"cell_A": [[5.35, 0.0, 0.0], [0.0, 10.078, 0.0], [0.0, 0.0, 60.48]], "symbols": "Sr Sr Sn Sn Sr Sr Sr Sr Sn Sn Sr Sr Sr Sr Sn Sn Sr Sr Sr Sr Sn Sn Sr Sr Sr Sr Sn Sn Sr Sr Sr Sr Sn Sn Sr Sr O O Ca Mo O O O O Ca Mo O O O O Ca Mo O O O O Ca Mo O O O O Ca Mo O O O O Ca Mo O O O O Ca Mo O O O O Ca Mo O O O O Ca Mo O O O O Ca Mo O O O O Ca Mo O O O O Ca Mo O O O O Ca Mo O O O O Ca Mo O O", "substrate_atoms": 36, "positions_from_the_learned_potential_A": [[1.34, 8.2, 7.68], [1.34, 4.12, 8.16], [4.02, 6.24, 8.94], [1.34, 1.13, 9.39], [4.02, 9.5, 10.11], [4.02, 3.24, 11.09], [1.35, 6.86, 11.54], [1.34, 0.74, 12.7], [4.01, 9.0, 13.48], [1.34, 3.96, 13.5], [4.01, 5.78, 14.28], [4.01, 1.82, 15.41], [1.34, 8.25, 15.77], [1.34, 4.3, 16.9], [4.01, 6.12, 17.68], [1.34, 1.08, 17.7], [4.01, 9.33, 18.47], [4.01, 3.21, 19.6], [1.34, 6.86, 19.96], [1.34, 0.74, 21.09], [4.01, 9.0, 21.87], [1.34, 3.96, 21.89], [4.01, 5.78, 22.67], [4.01, 1.82, 23.8], [1.34, 8.25, 24.16], [1.34, 4.3, 25.29], [4.01, 6.12, 26.06], [1.34, 1.08, 26.08], [4.01, 9.33, 26.88], [4.01, 3.34, 28.16], [1.36, 6.78, 28.6], [1.32, 0.61, 29.43], [4.0, 8.94, 30.18], [1.34, 3.86, 30.44], [4.07, 6.02, 31.69], [3.95, 1.81, 31.89], [4.91, 5.06, 52.8], [3.12, 7.83, 52.8], [1.34, 6.44, 51.79], [4.02, 8.96, 51.82], [2.73, 4.82, 50.92], [5.31, 8.06, 50.93], [5.3, 5.59, 50.0], [2.75, 7.3, 50.0], [1.35, 8.96, 49.04], [4.02, 6.45, 49.09], [3.22, 5.23, 48.09], [4.83, 7.67, 48.09], [2.15, 7.67, 47.17], [0.55, 5.21, 47.16], [4.02, 8.97, 46.19], [1.35, 6.45, 46.17], [0.06, 7.22, 45.22], [2.64, 5.67, 45.22], [2.63, 8.19, 44.32], [0.06, 4.7, 44.32], [4.02, 6.45, 43.35], [1.35, 8.97, 43.37], [0.55, 7.74, 42.38], [2.15, 5.15, 42.37], [4.83, 5.15, 41.48], [3.22, 7.73, 41.48], [1.35, 6.45, 40.51], [4.02, 8.96, 40.48], [2.73, 4.7, 39.53], [5.31, 8.19, 39.53], [5.33, 5.67, 38.58], [2.72, 7.27, 38.58], [1.34, 8.96, 37.7], [4.04, 6.48, 37.7], [3.18, 5.27, 36.69], [4.84, 7.68, 36.64], [2.14, 7.75, 35.55], [0.58, 5.13, 35.69], [4.02, 8.96, 34.88], [1.39, 6.38, 34.72], [0.11, 7.04, 33.68], [2.71, 5.58, 33.79], [4.91, 0.02, 52.8], [3.12, 2.79, 52.8], [1.34, 1.4, 51.79], [4.02, 3.92, 51.82], [2.73, 9.86, 50.92], [5.31, 3.02, 50.93], [5.3, 0.55, 50.0], [2.75, 2.26, 50.0], [1.35, 3.92, 49.04], [4.02, 1.41, 49.09], [3.22, 0.19, 48.09], [4.83, 2.63, 48.09], [2.15, 2.63, 47.17], [0.55, 0.18, 47.16], [4.02, 3.93, 46.19], [1.35, 1.41, 46.17], [0.06, 2.18, 45.22], [2.64, 0.63, 45.22], [2.63, 3.15, 44.32], [0.06, 9.74, 44.32], [4.02, 1.41, 43.35], [1.35, 3.93, 43.37], [0.55, 2.7, 42.38], [2.15, 0.11, 42.37], [4.83, 0.11, 41.48], [3.22, 2.7, 41.48], [1.35, 1.41, 40.51], [4.02, 3.93, 40.48], [2.73, 9.74, 39.53], [5.31, 3.15, 39.53], [5.31, 0.58, 38.58], [2.73, 2.19, 38.58], [1.35, 3.93, 37.76], [4.01, 1.37, 37.69], [3.19, 0.18, 36.64], [4.88, 2.59, 36.69], [2.15, 2.72, 35.74], [0.53, 0.1, 35.62], [4.03, 3.94, 35.1], [1.32, 1.46, 34.8], [0.04, 2.27, 33.84], [2.6, 0.77, 33.77]], "relaxed_positions_A": [[1.34, 8.2, 7.68], [1.34, 4.12, 8.16], [4.02, 6.24, 8.94], [1.34, 1.13, 9.39], [4.02, 9.5, 10.11], [4.02, 3.24, 11.09], [1.35, 6.86, 11.54], [1.34, 0.74, 12.7], [4.01, 9.0, 13.48], [1.34, 3.96, 13.5], [4.01, 5.78, 14.28], [4.01, 1.82, 15.41], [1.34, 8.25, 15.77], [1.34, 4.3, 16.9], [4.01, 6.12, 17.68], [1.34, 1.08, 17.7], [4.01, 9.33, 18.47], [4.01, 3.21, 19.6], [1.34, 6.86, 19.96], [1.34, 0.74, 21.09], [4.01, 9.0, 21.87], [1.34, 3.96, 21.89], [4.01, 5.78, 22.67], [4.01, 1.82, 23.8], [1.34, 8.25, 24.16], [1.34, 4.3, 25.29], [4.01, 6.12, 26.06], [1.34, 1.08, 26.08], [4.01, 9.31, 26.87], [4.01, 3.33, 28.12], [1.36, 6.79, 28.58], [1.32, 0.61, 29.43], [4.01, 8.92, 30.18], [1.34, 3.86, 30.44], [4.1, 6.03, 31.72], [3.94, 1.79, 31.91], [4.91, 5.06, 52.75], [3.12, 7.83, 52.75], [1.35, 6.44, 51.73], [4.02, 8.96, 51.76], [2.73, 4.82, 50.87], [5.32, 8.06, 50.87], [5.3, 5.59, 49.94], [2.75, 7.3, 49.94], [1.35, 8.96, 48.99], [4.02, 6.45, 49.03], [3.22, 5.23, 48.03], [4.83, 7.67, 48.03], [2.15, 7.67, 47.11], [0.55, 5.21, 47.11], [4.02, 8.97, 46.14], [1.35, 6.45, 46.11], [0.06, 7.22, 45.16], [2.64, 5.67, 45.16], [2.64, 8.19, 44.27], [0.06, 4.7, 44.27], [4.03, 6.45, 43.29], [1.35, 8.97, 43.31], [0.55, 7.74, 42.32], [2.16, 5.15, 42.32], [4.83, 5.15, 41.42], [3.23, 7.73, 41.42], [1.35, 6.45, 40.45], [4.03, 8.96, 40.43], [2.74, 4.7, 39.47], [5.31, 8.19, 39.47], [5.34, 5.65, 38.58], [2.72, 7.28, 38.58], [1.34, 8.96, 37.57], [4.04, 6.48, 37.68], [3.19, 5.26, 36.69], [4.84, 7.68, 36.63], [2.15, 7.76, 35.56], [0.57, 5.13, 35.7], [4.02, 8.96, 34.84], [1.39, 6.38, 34.72], [0.11, 7.04, 33.68], [2.71, 5.58, 33.79], [4.91, 0.02, 52.75], [3.12, 2.79, 52.75], [1.35, 1.4, 51.73], [4.02, 3.92, 51.76], [2.73, 9.86, 50.87], [5.32, 3.02, 50.87], [5.3, 0.55, 49.94], [2.75, 2.26, 49.94], [1.35, 3.92, 48.99], [4.02, 1.41, 49.03], [3.22, 0.19, 48.03], [4.83, 2.63, 48.03], [2.15, 2.63, 47.11], [0.55, 0.18, 47.11], [4.02, 3.93, 46.14], [1.35, 1.41, 46.11], [0.06, 2.18, 45.16], [2.64, 0.63, 45.16], [2.64, 3.15, 44.27], [0.06, 9.74, 44.27], [4.03, 1.41, 43.29], [1.35, 3.93, 43.31], [0.55, 2.7, 42.32], [2.16, 0.11, 42.32], [4.83, 0.11, 41.42], [3.23, 2.7, 41.42], [1.35, 1.41, 40.45], [4.03, 3.93, 40.43], [2.74, 9.74, 39.47], [5.31, 3.15, 39.47], [5.32, 0.57, 38.58], [2.73, 2.2, 38.59], [1.36, 3.93, 37.64], [4.01, 1.38, 37.67], [3.19, 0.18, 36.63], [4.89, 2.59, 36.69], [2.18, 2.73, 35.72], [0.51, 0.08, 35.61], [4.04, 3.94, 35.05], [1.32, 1.46, 34.79], [0.02, 2.28, 33.86], [2.59, 0.75, 33.75]], "largest_force_eV_per_A": 0.048}, "notes_on_the_results": {"warnings": ["In r²SCAN's narrower gaps the two crystals' bands overlap, so charge that passes between them may make the offsets too small."]}, "run_times": ["structure search with the learned potential PET-MAD and D3 (120 atoms): 249 s on 16 vCPUs (AMD EPYC).", "r²SCAN+rVV10 potentials and edges of a bulk crystal in our DFT code, 2 runs (12 atoms): 5 to 6 s each on 16 vCPUs (AMD EPYC).", "HSE06 band edges of a bulk crystal in our DFT code, 2 runs (12 atoms): 10 to 15 s each on 16 vCPUs (AMD EPYC, Intel Xeon).", "r²SCAN+rVV10 relaxation of a slab in our DFT code, 3 runs (36 to 120 atoms): 48 to 333 s each on 16 vCPUs (AMD EPYC).", "r²SCAN+rVV10 single point of a slab in our DFT code, 3 runs (36 to 120 atoms): 16 to 194 s each on 16 vCPUs (AMD EPYC)."]}